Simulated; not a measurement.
{"material": "amorphous Si₅₉Ta₂₃Sc₁₈ oxynitride with 25% N", "family": "silicate, aluminate and oxynitride glasses", "design": {"Al": 0, "Mg": 0, "Sr": 0, "La": 0, "Y": 0, "Sc": 18, "Ta": 23, "Ti": 0, "nitrogen": 25}, "nominal_atomic_percent": {"Si": 21.07, "Ta": 8.21, "Sc": 6.43, "O": 48.21, "N": 16.07}, "method": "One small cell of this glass, which a learned potential quenched from the melt. r²SCAN in the DFT code relaxed the atoms without spin, in a cell whose volume the potential had set, and HSE06 was run on the result. A gap lies between a cell's highest filled and lowest empty levels at Γ, so tail and defect states count. The formation energy is from the elements' crystals and O₂ and N₂ molecules, with no correction. The quench is many orders of magnitude faster than any real melt's, and the glass has no hydrogen or pores, so a deposited film may be denser or lighter. This composition may crystallise, unmix or lose nitrogen when it is really melted.", "check_against_measurements": "None of these values has been checked against measurements.", "atoms_in_the_cell": {"N": 12, "O": 39, "Sc": 5, "Si": 16, "Ta": 7}, "shows_crystalline_order": false, "formation_energy_ev_per_atom": -2.547, "r2scan_gap_ev": 2.829, "hse06_gap_ev": 3.807, "relaxation": {"converged": true, "steps": 15, "energy_change_ev": -0.33, "largest_force_left_ev_per_angstrom": 0.042}, "structure_from_the_learned_potential": {"cubic_cell_side_angstrom": 10.257, "positions_angstrom": {"N": [[1.49, 9.986, 2.493], [8.872, 3.424, 7.219], [7.523, 1.595, 5.554], [5.079, 6.334, 0.36], [4.621, 2.386, 5.079], [5.351, 10.021, 5.798], [4.317, 1.565, 7.831], [2.3, 7.978, 6.892], [6.927, 9.405, 3.213], [3.372, 2.583, 2.455], [9.959, 6.044, 7.866], [0.874, 7.26, 2.22]], "O": [[5.629, 6.857, 7.696], [2.768, 0.528, 5.754], [9.81, 3.349, 4.986], [9.406, 6.43, 0.271], [5.861, 7.528, 5.089], [2.194, 4.676, 3.562], [10.044, 8.93, 7.588], [5.315, 4.069, 7.217], [1.39, 5.082, 6.354], [2.787, 4.852, 0.923], [7.978, 8.899, 5.919], [7.74, 5.014, 9.045], [4.135, 5.877, 5.673], [1.346, 7.508, 9.689], [9.701, 3.794, 1.998], [0.916, 1.968, 0.839], [4.465, 9.146, 8.541], [0.95, 8.784, 4.812], [7.871, 6.093, 6.168], [4.513, 3.703, 9.669], [7.455, 10.137, 7.798], [7.961, 7.664, 8.603], [9.262, 8.763, 3.186], [3.454, 0.524, 0.105], [6.73, 2.571, 8.797], [8.709, 1.26, 1.617], [6.156, 2.251, 3.174], [4.503, 7.667, 2.648], [2.058, 0.094, 8.185], [3.099, 5.65, 8.693], [9.095, 2.856, 9.852], [6.907, 9.182, 0.468], [4.687, 4.982, 2.718], [9.595, 6.022, 4.427], [9.669, 8.964, 0.606], [6.678, 4.238, 4.953], [4.244, 0.296, 3.119], [10.136, 0.96, 6.219], [6.864, 6.546, 2.663]], "Sc": [[0.332, 5.323, 2.839], [7.914, 7.4, 4.186], [4.363, 8.072, 6.704], [3.012, 4.354, 5.427], [5.891, 7.939, 9.509]], "Si": [[3.941, 5.201, 10.027], [8.782, 6.258, 9.041], [5.199, 2.95, 8.408], [5.368, 6.362, 2.066], [0.681, 8.677, 3.192], [3.259, 4.282, 2.368], [0.287, 7.584, 0.67], [4.233, 1.08, 6.156], [7.026, 0.058, 6.184], [8.461, 8.843, 7.551], [3.557, 0.258, 8.757], [9.639, 2.509, 1.064], [4.573, 1.869, 3.38], [9.143, 2.232, 6.004], [8.111, 3.429, 8.733], [6.41, 2.676, 4.758]], "Ta": [[9.629, 5.025, 6.135], [8.215, 9.696, 1.691], [5.278, 8.983, 3.811], [5.973, 5.617, 6.236], [2.357, 1.025, 1.574], [1.239, 9.752, 6.475], [1.607, 6.628, 7.993]]}}, "structure_relaxed_by_dft": {"cubic_cell_side_angstrom": 10.257, "positions_angstrom": {"N": [[1.505, 10.016, 2.448], [8.947, 3.409, 7.232], [7.542, 1.587, 5.538], [5.173, 6.28, 0.39], [4.621, 2.278, 5.048], [5.394, 9.943, 5.829], [4.272, 1.546, 7.787], [2.244, 7.97, 6.964], [6.94, 9.313, 3.235], [3.401, 2.545, 2.425], [9.95, 6.04, 7.887], [0.831, 7.256, 2.227]], "O": [[5.611, 6.872, 7.708], [2.845, 0.308, 5.737], [9.78, 3.383, 4.966], [9.332, 6.449, 0.263], [5.981, 7.396, 5.063], [2.306, 4.647, 3.64], [10.023, 8.955, 7.616], [4.888, 4.156, 7.069], [1.449, 5.063, 6.454], [2.856, 4.854, 0.999], [8.006, 8.905, 5.922], [7.685, 5.057, 8.977], [4.087, 6.097, 5.658], [1.288, 7.507, 9.702], [9.761, 3.841, 1.976], [0.836, 2.001, 0.748], [4.416, 9.144, 8.558], [0.954, 8.818, 4.79], [7.898, 6.059, 6.156], [4.486, 3.689, 9.624], [7.476, 10.179, 7.795], [7.926, 7.697, 8.607], [9.274, 8.841, 3.173], [3.438, 0.553, 0.084], [6.632, 2.723, 8.488], [8.694, 1.286, 1.67], [6.168, 2.256, 3.166], [4.632, 7.58, 2.678], [2.022, 0.124, 8.17], [3.143, 5.724, 8.774], [8.87, 2.868, 9.901], [6.871, 9.17, 0.52], [4.795, 4.923, 2.745], [9.701, 6.049, 4.468], [9.634, 8.982, 0.612], [6.574, 4.192, 5.064], [4.336, 0.222, 3.105], [10.183, 0.99, 6.186], [7.016, 6.455, 2.662]], "Sc": [[0.427, 5.299, 2.915], [7.98, 7.381, 4.195], [4.286, 8.076, 6.738], [3.134, 4.453, 5.594], [5.849, 7.948, 9.542]], "Si": [[3.981, 5.191, 10.072], [8.747, 6.281, 9.022], [5.06, 3.026, 8.261], [5.507, 6.285, 2.092], [0.697, 8.709, 3.173], [3.346, 4.257, 2.43], [0.227, 7.571, 0.678], [4.256, 0.994, 6.131], [7.051, 0.044, 6.17], [8.452, 8.872, 7.561], [3.518, 0.269, 8.757], [9.567, 2.555, 1.061], [4.594, 1.803, 3.339], [9.16, 2.242, 5.984], [8.055, 3.476, 8.669], [6.38, 2.638, 4.761]], "Ta": [[9.68, 5.025, 6.161], [8.225, 9.715, 1.682], [5.298, 8.935, 3.808], [5.984, 5.721, 6.196], [2.276, 1.092, 1.499], [1.211, 9.733, 6.493], [1.612, 6.595, 8.053]]}}, "run_times": ["a learned potential's quench at 7 K/ps in LAMMPS, 4 melts to a run, 4 runs (398 to 403 atoms): 4,230 to 4,466 s each on 4 vCPUs (AMD EPYC).", "a learned potential's quench of 6 small cells in LAMMPS (78 atoms): 223 s on 4 vCPUs (AMD EPYC).", "r²SCAN relaxation, 6 runs (78 to 81 atoms): 32 to 181 s each on 16 vCPUs (AMD EPYC, Intel Xeon).", "r²SCAN single point, 6 runs (78 to 81 atoms): 5 to 14 s each on 16 vCPUs (AMD EPYC, Intel Xeon).", "HSE06 single point, 6 runs (78 to 81 atoms): 14 to 49 s each on 16 vCPUs (AMD EPYC, Intel Xeon)."]}